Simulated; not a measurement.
{"material": "F-43m AlP(110) on Fd-3m La₂Hf₂O₇(110)", "family": "junctions of semiconductors and insulators", "design": {"substrate": "La2Hf2O7", "film": "AlP", "fit": 1}, "method": "One abrupt interface between two stoichiometric slabs in vacuum, at 0 K, with the film strained to the substrate. Indices are on the axes of each space group's standard setting. Each crystal was relaxed beforehand in r²SCAN+rVV10 in VASP. The learned potential PET-MAD ranked its faces and endings, and with D3 chose the arrangement, and but for magnetic metals and some other magnets set the film's thinning and inner displacements and each slab's far face, which DFT holds as they are. r²SCAN+rVV10 in our DFT code (PAW, 480 eV, dipole correction) relaxed up to 6 Å on each side of the interface, and the same atoms of each slab alone, for up to three pairs of endings. The values are those of the pair with the highest work of separation less the cost of its two cuts, which is the potential's less what the bare slabs gain in DFT. Band edges are those of the unstrained bulk crystals in HSE06, plus any spin–orbit shift from r²SCAN in VASP, lined up by the atoms' potentials in each slab's middle, and followed to the interface along any field there.", "check_against_measurements": {"summary": "The valence offsets were compared with published measurements on 103 pairs, whatever face was measured, and the conduction offsets on 40, many of them derived from measured gaps. They were 0.91 and 0.93 eV off (root mean square). Half of the valence offsets were within 0.38 eV, but 19 missed by over 1 eV, and the worst by 3.9 eV. Sorted afterwards, those with a face that is said to be made neutral by a partly filled plane, or with a warning of a field, did no better than predicting no change, and those with a gap of over 6 eV were about 1.2 eV off. The work and the dipole are unchecked. About a fifth of the library was added after this comparison: most of its magnets, ordered alloys and semimetals, every crystal of over 24 atoms, and those with Pr, Nd or a noble gas.", "properties": {"valence offset": {"bar": "missed, with a mean error in a change of 0.92 eV, against a bar of 0.35 and 1.76 for predicting no change", "least_change_taken_as_resolved": "0.95 eV"}, "conduction offset": {"bar": "missed, with a mean error in a change of 0.70 eV, against a bar of 0.35 and 1.42 for predicting no change", "least_change_taken_as_resolved": "0.95 eV"}}}, "known_limit": "Our DFT code often warns that a k-mesh, which is shifted off Γ, lacks the crystal's symmetry. For 107 bulk crystals with that warning, the HSE06 gaps were within 0.1 eV of VASP's. Its effect on the slabs is untested.", "warnings": ["Nothing tests how far the two crystals would react in time, or whether this interface could be grown. Other faces, endings or oxygen contents can give very different values."], "caution": "Some of these results are doubtful; see the notes after them.", "substrate": {"formula": "La2Hf2O7", "space_group": "Fd-3m", "lattice_lengths_A": [10.736, 10.736, 10.736], "face": "(110)", "cells_in_the_ending": 1, "outer_planes_before_relaxing": "O₂, LaHf at 0.3 Å, O₂ at 0.7 Å, La₂Hf₂O₆ at 2.2 Å (the cut goes through a plane of O₄, and leaves it partly filled, with O₂)", "on_the_relaxed_bare_face": "each element's outermost atom lies at a depth of 0.0 Å for O, 0.2 Å for La and 0.3 Å for Hf", "hse06_gap_eV": 5.9, "r2scan_rvv10_gap_without_spin_orbit_coupling_eV": 4.76, "spin_orbit_coupling_included": true, "bare_ionisation_energy_eV": 6.66, "bare_electron_affinity_eV": 0.76}, "film": {"formula": "AlP", "space_group": "F-43m", "lattice_lengths_A": [5.464, 5.464, 5.464], "face": "(110)", "cells_in_the_ending": 1, "outer_planes_before_relaxing": "AlP, AlP at 1.9 Å", "on_the_relaxed_bare_face": "each element's outermost atom lies at a depth of 0.0 Å for P and 0.6 Å for Al", "note": "The lattice lengths are the unstrained crystal's, and the bare levels the strained film's.", "hse06_gap_eV": 2.27, "r2scan_rvv10_gap_without_spin_orbit_coupling_eV": 1.86, "spin_orbit_coupling_included": false, "bare_ionisation_energy_eV": 6.19, "bare_electron_affinity_eV": 3.93}, "fit": "4 cells of AlP(110) on 1 of La₂Hf₂O₇(110), with [1-10] along [1-10], in 81.5 Å² and 190 atoms; the film is strained by −1.8% and −1.8% in the plane and +1.1% along its normal", "values": {"valence_offset_eV": 2.17, "conduction_offset_eV": -1.47, "work_of_separation_J_per_m2": 1.18, "shortest_distance_across_A": 1.78, "interface_dipole_eV": 1.69, "alignment": "straddling (type I), with the lower conduction edge in AlP and the higher valence edge in AlP"}, "standard_errors": {}, "definitions": {"valence_offset_eV": "The film's valence edge less the substrate's.", "conduction_offset_eV": "The film's conduction edge less the substrate's.", "work_of_separation_J_per_m2": "The energy to part the interface into two relaxed slabs, with the film still strained.", "shortest_distance_across_A": "The shortest distance between an atom of the substrate and one of the film.", "interface_dipole_eV": "How far joining raises the film's levels against the substrate's, from where a common vacuum level puts them."}, "search": ["the learned potential PET-MAD, with D3's dispersion, relaxed 32 placings, and has a work of separation of 1.16 J/m² for this one", "La₂Hf₂O₇ ends, before relaxing and in one cell of its face, in O₂, LaHf at 0.3 Å, O₂ at 0.7 Å, La₂Hf₂O₆ at 2.2 Å (the cut goes through a plane of O₄, and leaves it partly filled, with O₂)", "AlP ends, before relaxing and in one cell of its face, in AlP, AlP at 1.9 Å"], "other_endings": [], "bonding": "shortest distance across 1.78 Å (Al–O, the film's atom first); contacts within 1.17 times their covalent radii and 0.7 Å of both atoms' shortest: Al–O 2.5 per nm² at 1.78–1.79 Å, P–Hf 1.2 per nm² at 2.92 Å, P–La 2.5 per nm² at 2.94–3.53 Å", "structure": {"cell_A": [[7.592, 0.0, 0.0], [0.0, 10.736, 0.0], [0.0, 0.0, 53.76]], "symbols": "O O La Hf O O La La Hf Hf O O O O O O O O O O La La Hf Hf O O O O La La Hf Hf O O O O O O O O O O La La Hf Hf O O O O La La Hf Hf O O O O O O O O O O La La Hf Hf O O O O La La Hf Hf O O O O O O O O O O La La Hf Hf O O O O La La Hf Hf O O O O O O O O La Hf O O Al P Al P Al P Al P Al P Al P Al P Al P Al P Al P Al P Al P Al P Al P Al P Al P Al P Al P Al P Al P Al P Al P Al P Al P Al P Al P Al P Al P Al P Al P Al P Al P Al P Al P Al P Al P Al P Al P Al P Al P", "substrate_atoms": 110, "positions_from_the_learned_potential_A": [[5.9, 8.11, 7.37], [1.69, 8.11, 7.36], [3.79, 9.57, 7.57], [7.59, 9.23, 7.71], [1.48, 0.01, 7.92], [6.12, 0.01, 7.92], [1.92, 6.7, 9.33], [5.67, 6.7, 9.33], [1.8, 1.2, 9.52], [5.79, 1.2, 9.52], [3.79, 8.3, 9.39], [0.0, 5.51, 9.47], [0.0, 2.12, 9.45], [3.8, 0.72, 9.2], [0.0, 8.55, 9.52], [3.8, 5.18, 9.44], [1.58, 10.7, 11.03], [2.26, 2.7, 10.89], [5.34, 2.7, 10.89], [6.01, 10.7, 11.03], [7.59, 4.04, 11.19], [3.8, 9.26, 11.43], [7.59, 9.32, 11.42], [3.79, 4.1, 11.22], [6.01, 8.07, 11.7], [5.35, 5.36, 11.71], [2.24, 5.36, 11.71], [1.58, 8.07, 11.7], [5.69, 1.34, 13.24], [1.9, 1.34, 13.24], [5.69, 6.71, 13.24], [1.9, 6.71, 13.24], [7.59, 2.68, 13.24], [3.8, 10.74, 13.24], [3.8, 7.57, 13.24], [0.0, 5.85, 13.24], [3.8, 3.16, 13.24], [0.0, 10.26, 13.24], [5.35, 5.37, 14.79], [6.03, 8.05, 14.79], [1.56, 8.05, 14.79], [2.24, 5.37, 14.79], [3.8, 9.39, 15.13], [0.0, 4.03, 15.13], [3.8, 4.03, 15.13], [0.0, 9.39, 15.13], [2.24, 2.68, 15.47], [1.56, 10.74, 15.47], [6.03, 10.74, 15.47], [5.35, 2.68, 15.47], [1.9, 6.71, 17.03], [5.69, 6.71, 17.03], [1.9, 1.34, 17.03], [5.69, 1.34, 17.03], [3.8, 8.05, 17.03], [0.0, 5.37, 17.03], [0.0, 2.2, 17.03], [3.8, 0.48, 17.03], [0.0, 8.53, 17.03], [3.8, 4.89, 17.03], [1.56, 0.0, 18.59], [2.24, 2.68, 18.59], [5.35, 2.68, 18.59], [6.03, 0.0, 18.59], [0.0, 4.03, 18.93], [3.8, 9.39, 18.93], [0.0, 9.39, 18.93], [3.8, 4.03, 18.93], [6.03, 8.05, 19.27], [5.35, 5.37, 19.27], [2.24, 5.37, 19.27], [1.56, 8.05, 19.27], [5.66, 1.4, 20.78], [1.92, 1.39, 20.81], [5.71, 6.67, 20.82], [1.89, 6.68, 20.81], [7.58, 2.71, 20.86], [3.8, 10.7, 20.86], [3.79, 7.56, 20.83], [0.01, 5.85, 20.8], [3.79, 3.18, 20.84], [0.03, 10.25, 20.84], [5.33, 5.35, 22.31], [6.07, 8.11, 22.26], [1.58, 8.03, 22.42], [2.21, 5.41, 22.41], [3.91, 9.16, 22.64], [7.52, 4.11, 22.84], [3.78, 4.12, 22.82], [0.02, 9.32, 22.69], [2.2, 2.75, 23.05], [1.63, 10.72, 23.0], [5.99, 10.72, 23.01], [5.35, 2.75, 23.09], [1.89, 6.67, 24.65], [5.55, 6.43, 25.33], [1.82, 1.29, 24.42], [5.77, 1.28, 24.45], [3.87, 8.12, 24.75], [7.5, 5.56, 24.6], [7.58, 2.18, 24.6], [3.79, 0.96, 24.86], [0.0, 8.58, 24.67], [3.76, 5.1, 24.64], [1.54, 10.73, 25.95], [6.03, 10.72, 25.96], [3.77, 9.76, 26.45], [0.0, 9.5, 26.42], [5.95, 8.32, 27.13], [1.64, 8.32, 27.06], [3.81, 4.48, 45.77], [1.91, 3.37, 46.4], [1.92, 2.21, 44.34], [3.81, 6.21, 44.23], [3.81, 4.87, 42.27], [1.91, 3.5, 42.32], [1.91, 2.21, 40.35], [3.81, 6.21, 40.35], [3.81, 4.89, 38.4], [1.91, 3.53, 38.4], [1.91, 2.21, 36.44], [3.81, 6.21, 36.44], [3.81, 4.89, 34.49], [1.91, 3.53, 34.49], [1.93, 2.2, 32.58], [3.81, 6.19, 32.5], [3.82, 5.0, 30.41], [1.92, 3.62, 30.69], [1.85, 1.92, 29.21], [3.84, 6.12, 28.34], [3.81, 9.85, 45.77], [1.91, 8.73, 46.4], [1.92, 7.58, 44.34], [3.81, 0.84, 44.23], [3.81, 10.24, 42.27], [1.91, 8.87, 42.32], [1.91, 7.58, 40.35], [3.81, 0.85, 40.35], [3.81, 10.26, 38.4], [1.91, 8.9, 38.4], [1.91, 7.58, 36.44], [3.81, 0.85, 36.44], [3.81, 10.26, 34.49], [1.91, 8.9, 34.49], [1.92, 7.58, 32.52], [3.8, 0.81, 32.53], [3.79, 10.17, 30.6], [1.9, 8.79, 30.49], [1.82, 7.33, 28.53], [3.81, 0.89, 28.7], [0.01, 4.48, 45.77], [5.71, 3.37, 46.4], [5.71, 2.21, 44.34], [0.02, 6.21, 44.23], [0.02, 4.87, 42.27], [5.71, 3.5, 42.32], [5.71, 2.21, 40.35], [0.01, 6.21, 40.35], [0.01, 4.89, 38.4], [5.71, 3.53, 38.4], [5.71, 2.21, 36.44], [0.01, 6.21, 36.44], [0.01, 4.89, 34.49], [5.71, 3.53, 34.49], [5.69, 2.19, 32.59], [0.01, 6.22, 32.54], [0.01, 4.96, 30.54], [5.7, 3.61, 30.71], [5.77, 1.91, 29.22], [7.58, 5.89, 28.45], [0.01, 9.85, 45.77], [5.71, 8.73, 46.4], [5.71, 7.58, 44.34], [0.02, 0.84, 44.23], [0.02, 10.24, 42.27], [5.71, 8.87, 42.32], [5.71, 7.58, 40.35], [0.01, 0.85, 40.35], [0.01, 10.26, 38.4], [5.71, 8.9, 38.4], [5.71, 7.58, 36.44], [0.01, 0.85, 36.44], [0.01, 10.26, 34.49], [5.71, 8.9, 34.49], [5.7, 7.57, 32.54], [0.02, 0.84, 32.53], [0.03, 10.17, 30.62], [5.71, 8.83, 30.55], [5.8, 7.39, 28.65], [0.01, 0.72, 28.61]], "relaxed_positions_A": [[5.9, 8.11, 7.37], [1.69, 8.11, 7.36], [3.79, 9.57, 7.57], [7.59, 9.23, 7.71], [1.48, 0.01, 7.92], [6.12, 0.01, 7.92], [1.92, 6.7, 9.33], [5.67, 6.7, 9.33], [1.8, 1.2, 9.52], [5.79, 1.2, 9.52], [3.79, 8.3, 9.39], [0.0, 5.51, 9.47], [0.0, 2.12, 9.45], [3.8, 0.72, 9.2], [0.0, 8.55, 9.52], [3.8, 5.18, 9.44], [1.58, 10.7, 11.03], [2.26, 2.7, 10.89], [5.34, 2.7, 10.89], [6.01, 10.7, 11.03], [7.59, 4.04, 11.19], [3.8, 9.26, 11.43], [7.59, 9.32, 11.42], [3.79, 4.1, 11.22], [6.01, 8.07, 11.7], [5.35, 5.36, 11.71], [2.24, 5.36, 11.71], [1.58, 8.07, 11.7], [5.69, 1.34, 13.24], [1.9, 1.34, 13.24], [5.69, 6.71, 13.24], [1.9, 6.71, 13.24], [7.59, 2.68, 13.24], [3.8, 10.74, 13.24], [3.8, 7.57, 13.24], [0.0, 5.85, 13.24], [3.8, 3.16, 13.24], [0.0, 10.26, 13.24], [5.35, 5.37, 14.79], [6.03, 8.05, 14.79], [1.56, 8.05, 14.79], [2.24, 5.37, 14.79], [3.8, 9.39, 15.13], [0.0, 4.03, 15.13], [3.8, 4.03, 15.13], [0.0, 9.39, 15.13], [2.24, 2.68, 15.47], [1.56, 10.74, 15.47], [6.03, 10.74, 15.47], [5.35, 2.68, 15.47], [1.9, 6.71, 17.03], [5.69, 6.71, 17.03], [1.9, 1.34, 17.03], [5.69, 1.34, 17.03], [3.8, 8.05, 17.03], [0.0, 5.37, 17.03], [0.0, 2.2, 17.03], [3.8, 0.48, 17.03], [0.0, 8.53, 17.03], [3.8, 4.89, 17.03], [1.56, 0.0, 18.59], [2.24, 2.68, 18.59], [5.35, 2.68, 18.59], [6.03, 0.0, 18.59], [0.0, 4.03, 18.93], [3.8, 9.39, 18.93], [0.0, 9.39, 18.93], [3.8, 4.03, 18.93], [6.03, 8.05, 19.27], [5.35, 5.37, 19.27], [2.24, 5.37, 19.27], [1.56, 8.05, 19.27], [5.66, 1.4, 20.79], [1.92, 1.39, 20.81], [5.71, 6.67, 20.82], [1.88, 6.68, 20.82], [7.58, 2.71, 20.86], [3.8, 10.71, 20.86], [3.79, 7.56, 20.83], [0.01, 5.85, 20.8], [3.79, 3.19, 20.84], [0.02, 10.25, 20.84], [5.32, 5.35, 22.31], [6.07, 8.11, 22.26], [1.58, 8.03, 22.42], [2.2, 5.4, 22.41], [3.89, 9.17, 22.64], [7.52, 4.1, 22.84], [3.78, 4.12, 22.83], [0.02, 9.32, 22.69], [2.21, 2.75, 23.05], [1.62, 10.72, 23.01], [6.0, 10.72, 23.01], [5.34, 2.74, 23.09], [1.88, 6.69, 24.65], [5.56, 6.46, 25.3], [1.82, 1.29, 24.43], [5.77, 1.28, 24.45], [3.87, 8.13, 24.75], [7.5, 5.57, 24.6], [7.58, 2.18, 24.6], [3.79, 0.93, 24.84], [-0.0, 8.58, 24.68], [3.77, 5.1, 24.65], [1.53, 10.74, 25.96], [6.04, 10.72, 25.97], [3.78, 9.77, 26.45], [0.0, 9.49, 26.43], [5.94, 8.32, 27.13], [1.65, 8.31, 27.05], [3.81, 4.48, 45.81], [1.91, 3.36, 46.44], [1.92, 2.21, 44.38], [3.81, 6.21, 44.27], [3.81, 4.87, 42.31], [1.92, 3.5, 42.36], [1.91, 2.21, 40.39], [3.81, 6.21, 40.39], [3.81, 4.89, 38.44], [1.91, 3.52, 38.44], [1.91, 2.21, 36.48], [3.81, 6.21, 36.48], [3.81, 4.89, 34.53], [1.91, 3.52, 34.53], [1.93, 2.2, 32.61], [3.81, 6.19, 32.52], [3.82, 5.0, 30.43], [1.92, 3.62, 30.72], [1.85, 1.93, 29.2], [3.84, 6.09, 28.36], [3.81, 9.85, 45.81], [1.91, 8.73, 46.44], [1.92, 7.57, 44.38], [3.81, 0.84, 44.27], [3.81, 10.24, 42.31], [1.92, 8.87, 42.36], [1.91, 7.57, 40.39], [3.81, 0.84, 40.39], [3.81, 10.26, 38.44], [1.91, 8.89, 38.44], [1.91, 7.57, 36.48], [3.81, 0.84, 36.48], [3.81, 10.26, 34.53], [1.91, 8.89, 34.53], [1.92, 7.58, 32.54], [3.8, 0.8, 32.56], [3.79, 10.17, 30.61], [1.91, 8.78, 30.49], [1.82, 7.31, 28.51], [3.81, 0.9, 28.72], [0.02, 4.48, 45.81], [5.71, 3.36, 46.44], [5.71, 2.21, 44.38], [0.02, 6.21, 44.27], [0.02, 4.87, 42.31], [5.71, 3.5, 42.36], [5.71, 2.21, 40.39], [0.02, 6.21, 40.39], [0.01, 4.89, 38.44], [5.71, 3.52, 38.44], [5.71, 2.21, 36.48], [0.02, 6.21, 36.48], [0.01, 4.89, 34.53], [5.71, 3.52, 34.53], [5.7, 2.18, 32.61], [0.02, 6.22, 32.57], [0.01, 4.97, 30.56], [5.7, 3.61, 30.73], [5.78, 1.92, 29.22], [7.58, 5.88, 28.45], [0.02, 9.85, 45.81], [5.71, 8.73, 46.44], [5.71, 7.57, 44.38], [0.02, 0.84, 44.27], [0.02, 10.24, 42.31], [5.71, 8.87, 42.36], [5.71, 7.57, 40.39], [0.02, 0.84, 40.39], [0.01, 10.26, 38.44], [5.71, 8.89, 38.44], [5.71, 7.57, 36.48], [0.02, 0.84, 36.48], [0.01, 10.26, 34.53], [5.71, 8.89, 34.53], [5.7, 7.57, 32.56], [0.02, 0.82, 32.56], [0.03, 10.18, 30.63], [5.71, 8.83, 30.55], [5.79, 7.38, 28.64], [0.02, 0.71, 28.61]], "largest_force_eV_per_A": 0.039}, "notes_on_the_results": {"warnings": ["La₂Hf₂O₇'s bare levels, and so the dipole, are those of its partly filled plane, and may be far from a real surface's. So may the line-up, where the crystals hardly bond."]}, "run_times": ["structure search with the learned potential PET-MAD and D3 (190 atoms): 426 s on 16 vCPUs (AMD EPYC).", "r²SCAN+rVV10 potentials and edges of a bulk crystal in our DFT code, 2 runs (2 to 22 atoms): 9 to 12 s each on 16 vCPUs (AMD EPYC).", "HSE06 band edges of a bulk crystal in our DFT code (22 atoms): 20 s on 60 vCPUs (AMD EPYC).", "HSE06 band edges of a bulk crystal in our DFT code (2 atoms): 4 s on 16 vCPUs (AMD EPYC).", "r²SCAN+rVV10 relaxation of a slab in our DFT code, 3 runs (80 to 190 atoms): 52 to 211 s each on 16 vCPUs (AMD EPYC).", "r²SCAN+rVV10 single point of a slab in our DFT code, 3 runs (80 to 190 atoms): 19 to 343 s each on 16 vCPUs (AMD EPYC, Intel Xeon)."]}